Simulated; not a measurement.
{"material": "Pm-3m Mg₃NF₃(100) on P-4m2 InGaP₂(100) [zincblende (110)]", "family": "junctions of semiconductors and insulators", "design": {"substrate": "InGaP2", "film": "Mg3NF3", "fit": 1}, "method": "One abrupt interface between two stoichiometric slabs in vacuum, at 0 K, with the film strained to the substrate. Indices are on the axes of each space group's standard setting. Each crystal was relaxed beforehand in r²SCAN+rVV10 in VASP. The learned potential PET-MAD ranked its faces and endings, and with D3 chose the arrangement, and but for magnetic metals and some other magnets set the film's thinning and inner displacements and each slab's far face, which DFT holds as they are. r²SCAN+rVV10 in our DFT code (PAW, 480 eV, dipole correction) relaxed up to 6 Å on each side of the interface, and the same atoms of each slab alone, for up to three pairs of endings. The values are those of the pair with the highest work of separation less the cost of its two cuts, which is the potential's less what the bare slabs gain in DFT. Band edges are those of the unstrained bulk crystals in HSE06, plus any spin–orbit shift from r²SCAN in VASP, lined up by the atoms' potentials in each slab's middle, and followed to the interface along any field there.", "check_against_measurements": {"summary": "The valence offsets were compared with published measurements on 103 pairs, whatever face was measured, and the conduction offsets on 40, many of them derived from measured gaps. They were 0.91 and 0.93 eV off (root mean square). Half of the valence offsets were within 0.38 eV, but 19 missed by over 1 eV, and the worst by 3.9 eV. Sorted afterwards, those with a face that is said to be made neutral by a partly filled plane, or with a warning of a field, did no better than predicting no change, and those with a gap of over 6 eV were about 1.2 eV off. The work and the dipole are unchecked. About a fifth of the library was added after this comparison: most of its magnets, ordered alloys and semimetals, every crystal of over 24 atoms, and those with Pr, Nd or a noble gas.", "properties": {"valence offset": {"bar": "missed, with a mean error in a change of 0.92 eV, against a bar of 0.35 and 1.76 for predicting no change", "least_change_taken_as_resolved": "0.95 eV"}, "conduction offset": {"bar": "missed, with a mean error in a change of 0.70 eV, against a bar of 0.35 and 1.42 for predicting no change", "least_change_taken_as_resolved": "0.95 eV"}}}, "warnings": ["Under this face, InGaP₂'s ordered cell has planes with unlike shares of In and Ga, where a random alloy's are alike. So its bare levels and the values belong to this ordering and ending, and needn't be the alloy's.", "InGaP₂ is a small ordered cell, which stands for a crystal whose mixed atoms are usually disordered. Its gap and band edges may differ from a random one's by a few tenths of an eV.", "Nothing tests how far the two crystals would react in time, or whether this interface could be grown. Other faces, endings or oxygen contents can give very different values."], "substrate": {"formula": "InGaP2", "space_group": "P-4m2", "lattice_lengths_A": [3.985, 3.985, 5.709], "face": "(100)", "cells_in_the_ending": 1, "outer_planes_before_relaxing": "InP, GaP at 2.0 Å", "on_the_relaxed_bare_face": "each element's outermost atom lies at a depth of 0.0 Å for P, 0.6 Å for In and 2.1 Å for Ga", "hse06_gap_eV": 1.78, "r2scan_rvv10_gap_without_spin_orbit_coupling_eV": 1.39, "spin_orbit_coupling_included": true, "bare_ionisation_energy_eV": 5.42, "bare_electron_affinity_eV": 3.64}, "film": {"formula": "Mg3NF3", "space_group": "Pm-3m", "lattice_lengths_A": [4.181, 4.181, 4.181], "face": "(100)", "cells_in_the_ending": 1, "outer_planes_before_relaxing": "Mg₂NF, MgF₂ at 2.1 Å", "on_the_relaxed_bare_face": "each element's outermost atom lies at a depth of 0.0 Å for F, 0.2 Å for Mg and 0.3 Å for N", "note": "The lattice lengths are the unstrained crystal's, and the bare levels the strained film's.", "hse06_gap_eV": 5.48, "r2scan_rvv10_gap_without_spin_orbit_coupling_eV": 4.52, "spin_orbit_coupling_included": false, "bare_ionisation_energy_eV": 6.01, "bare_electron_affinity_eV": 0.53}, "fit": "4 cells of Mg₃NF₃(100) on 3 of InGaP₂(100), with [011] along [001], in 68.2 Å² and 212 atoms; the film is strained by +1.1% and −3.5% in the plane and +0.8% along its normal", "values": {"valence_offset_eV": -1.46, "conduction_offset_eV": 2.24, "work_of_separation_J_per_m2": 0.5, "shortest_distance_across_A": 2.35, "interface_dipole_eV": -0.86, "alignment": "straddling (type I), with the lower conduction edge in InGaP₂ and the higher valence edge in InGaP₂"}, "standard_errors": {}, "definitions": {"valence_offset_eV": "The film's valence edge less the substrate's.", "conduction_offset_eV": "The film's conduction edge less the substrate's.", "work_of_separation_J_per_m2": "The energy to part the interface into two relaxed slabs, with the film still strained.", "shortest_distance_across_A": "The shortest distance between an atom of the substrate and one of the film.", "interface_dipole_eV": "How far joining raises the film's levels against the substrate's, from where a common vacuum level puts them."}, "search": ["the learned potential PET-MAD, with D3's dispersion, relaxed 32 placings of 4 pairs of endings, and has a work of separation of 0.54 J/m² for this one", "InGaP₂ ends, before relaxing and in one cell of its face, in InP, GaP at 2.0 Å", "Mg₃NF₃ ends, before relaxing and in one cell of its face, in Mg₂NF, MgF₂ at 2.1 Å", "InGaP₂'s indices are on its ordered cell's axes, and its (100) is the (110) face of its parent zincblende"], "other_endings": ["in the same DFT with InGaP₂ ending in GaP, InP at 2.0 Å, which ranks 0.09 J/m² behind: valence offset −1.77 eV, conduction offset +1.93 eV, dipole −1.52 eV and work of separation 0.41 J/m², with a bare ionisation energy of 5.76 eV for InGaP₂ and N–Ga nearest across (its joined cell's furthest atom, of Ga, moved 0.64 Å)", "in the same DFT with Mg₃NF₃ ending in MgF₂, Mg₂NF at 2.1 Å, which ranks 0.16 J/m² behind: valence offset −0.57 eV, conduction offset +3.13 eV, dipole −0.65 eV and work of separation 0.33 J/m², with a bare ionisation energy of 5.34 eV for Mg₃NF₃ and F–In nearest across (its joined cell's furthest atom, of In, moved 0.53 Å)"], "bonding": "shortest distance across 2.35 Å (N–In, the film's atom first); contacts within 1.17 times their covalent radii and 0.7 Å of both atoms' shortest: N–In 1.5 per nm² at 2.35 Å, Mg–P 2.9 per nm² at 2.67–2.70 Å", "structure": {"cell_A": [[0.0, 5.709, 0.0], [-11.954, 0.0, 0.0], [0.0, 0.0, 57.6]], "symbols": "Ga P In P Ga P In P Ga P In P Ga P In P Ga P In P Ga P In P Ga P In P Ga P In P Ga P In P Ga P In P Ga P In P Ga P In P Ga P In P Ga P In P Ga P In P Ga P In P Ga P In P Ga P In P Mg F F Mg Mg N F Mg F F Mg Mg N F Mg F F Mg Mg N F Mg F F Mg Mg N F Mg F F Mg Mg N F Mg F F Mg Mg N F Mg F F Mg Mg N F Mg F F Mg Mg N F Mg F F Mg Mg N F Mg F F Mg Mg N F Mg F F Mg Mg N F Mg F F Mg Mg N F Mg F F Mg Mg N F Mg F F Mg Mg N F Mg F F Mg Mg N F Mg F F Mg Mg N F Mg F F Mg Mg N F Mg F F Mg Mg N F Mg F F Mg Mg N F Mg F F Mg Mg N F", "substrate_atoms": 72, "positions_from_the_learned_potential_A": [[-5.98, 2.5, 7.46], [-7.97, 1.45, 6.76], [-7.97, 0.02, 8.9], [-5.98, 4.18, 9.07], [-5.97, 2.84, 11.05], [-7.97, 1.52, 10.98], [-7.97, 0.0, 13.0], [-5.98, 4.16, 13.0], [-5.98, 2.85, 15.0], [-7.97, 1.55, 15.0], [-7.97, 0.0, 16.99], [-5.98, 4.16, 16.99], [-5.98, 2.85, 18.98], [-7.97, 1.55, 18.98], [-7.97, 0.0, 20.97], [-5.98, 4.16, 20.97], [-5.98, 2.85, 22.97], [-7.97, 1.55, 22.97], [-7.97, 0.04, 25.03], [-6.0, 4.15, 24.95], [-6.05, 2.88, 26.96], [-7.97, 1.5, 27.12], [-8.0, 5.58, 29.16], [-5.99, 4.09, 28.95], [-2.0, 2.5, 7.46], [-3.99, 1.45, 6.76], [-3.98, 0.02, 8.9], [-1.99, 4.18, 9.07], [-1.99, 2.84, 11.05], [-3.98, 1.52, 10.98], [-3.98, 0.0, 13.0], [-1.99, 4.16, 13.0], [-1.99, 2.85, 15.0], [-3.98, 1.55, 15.0], [-3.98, 0.0, 16.99], [-1.99, 4.16, 16.99], [-1.99, 2.85, 18.98], [-3.98, 1.55, 18.98], [-3.98, 0.0, 20.97], [-1.99, 4.16, 20.97], [-1.99, 2.85, 22.97], [-3.98, 1.55, 22.97], [-4.01, 5.7, 24.94], [-2.0, 4.17, 24.93], [-1.99, 2.88, 26.92], [-4.0, 1.61, 26.93], [-3.98, 5.43, 28.52], [-1.98, 4.03, 28.99], [-9.97, 2.5, 7.46], [-0.0, 1.45, 6.76], [-11.95, 0.02, 8.9], [-9.96, 4.18, 9.07], [-9.96, 2.84, 11.05], [-11.95, 1.52, 10.98], [0.0, 0.0, 13.0], [-9.96, 4.16, 13.0], [-9.96, 2.85, 15.0], [0.0, 1.55, 15.0], [0.0, 0.0, 16.99], [-9.96, 4.16, 16.99], [-9.96, 2.85, 18.98], [0.0, 1.55, 18.98], [0.0, 0.0, 20.97], [-9.96, 4.16, 20.97], [-9.96, 2.85, 22.97], [0.0, 1.55, 22.97], [-11.94, 5.69, 24.92], [-9.94, 4.15, 24.94], [-9.89, 2.86, 26.92], [-11.94, 1.61, 26.89], [-0.01, 5.44, 28.48], [-9.97, 4.07, 28.92], [-11.06, 2.61, 50.77], [-0.61, 1.18, 50.84], [-9.57, 1.18, 50.84], [-9.57, 1.18, 48.73], [-0.6, 1.18, 48.73], [-11.06, 2.61, 48.7], [-11.06, 5.46, 48.69], [-11.06, 2.61, 46.6], [-0.6, 1.18, 46.6], [-9.57, 1.18, 46.6], [-9.57, 1.18, 44.49], [-0.6, 1.18, 44.49], [-11.06, 2.61, 44.49], [-11.06, 5.47, 44.49], [-11.06, 2.61, 42.39], [-0.6, 1.18, 42.39], [-9.57, 1.18, 42.39], [-9.57, 1.18, 40.28], [-0.6, 1.18, 40.28], [-11.06, 2.61, 40.28], [-11.06, 5.47, 40.28], [-11.06, 2.61, 38.17], [-0.6, 1.18, 38.17], [-9.57, 1.18, 38.17], [-9.57, 1.18, 36.04], [-0.6, 1.18, 36.06], [-11.05, 2.61, 36.06], [-11.05, 5.47, 36.07], [-11.06, 2.67, 33.93], [-0.59, 1.16, 34.0], [-9.52, 1.15, 33.89], [-9.62, 1.21, 31.82], [-0.62, 1.17, 31.93], [-11.11, 2.58, 31.87], [-11.08, 5.45, 31.69], [-5.09, 2.61, 50.77], [-6.58, 1.18, 50.84], [-3.59, 1.18, 50.84], [-3.59, 1.18, 48.73], [-6.58, 1.18, 48.73], [-5.09, 2.61, 48.7], [-5.09, 5.46, 48.69], [-5.09, 2.61, 46.6], [-6.58, 1.18, 46.6], [-3.59, 1.18, 46.6], [-3.59, 1.18, 44.49], [-6.58, 1.18, 44.49], [-5.08, 2.61, 44.49], [-5.08, 5.47, 44.49], [-5.08, 2.61, 42.39], [-6.58, 1.18, 42.39], [-3.59, 1.18, 42.39], [-3.59, 1.18, 40.28], [-6.58, 1.18, 40.28], [-5.08, 2.61, 40.28], [-5.08, 5.47, 40.28], [-5.08, 2.61, 38.17], [-6.58, 1.18, 38.17], [-3.59, 1.18, 38.17], [-3.59, 1.18, 36.06], [-6.58, 1.18, 36.05], [-5.1, 2.61, 36.06], [-5.09, 5.47, 36.07], [-5.1, 2.65, 33.95], [-6.64, 1.15, 33.91], [-3.6, 1.16, 34.01], [-3.58, 1.17, 31.95], [-6.53, 1.21, 31.84], [-5.04, 2.58, 31.9], [-5.08, 5.45, 31.78], [-2.1, 5.46, 50.77], [-3.59, 4.04, 50.84], [-0.61, 4.04, 50.84], [-0.6, 4.04, 48.73], [-3.59, 4.04, 48.73], [-2.1, 5.46, 48.7], [-2.1, 2.61, 48.69], [-2.1, 5.46, 46.6], [-3.59, 4.04, 46.6], [-0.6, 4.04, 46.6], [-0.6, 4.04, 44.49], [-3.59, 4.04, 44.49], [-2.1, 5.47, 44.49], [-2.1, 2.61, 44.49], [-2.1, 5.47, 42.39], [-3.59, 4.04, 42.39], [-0.6, 4.04, 42.39], [-0.6, 4.04, 40.28], [-3.59, 4.04, 40.28], [-2.1, 5.47, 40.28], [-2.1, 2.61, 40.28], [-2.1, 5.47, 38.17], [-3.59, 4.04, 38.17], [-0.6, 4.04, 38.17], [-0.6, 4.03, 36.07], [-3.59, 4.04, 36.07], [-2.09, 5.46, 36.09], [-2.1, 2.61, 36.09], [-2.09, 5.42, 33.98], [-3.6, 4.04, 34.0], [-0.59, 4.04, 34.0], [-0.65, 4.0, 31.69], [-3.56, 4.01, 31.8], [-2.1, 5.47, 31.91], [-2.1, 2.59, 31.94], [-8.07, 5.46, 50.77], [-9.57, 4.04, 50.84], [-6.58, 4.04, 50.84], [-6.58, 4.04, 48.73], [-9.57, 4.04, 48.73], [-8.07, 5.46, 48.7], [-8.07, 2.61, 48.69], [-8.07, 5.46, 46.6], [-9.57, 4.04, 46.6], [-6.58, 4.04, 46.6], [-6.58, 4.04, 44.49], [-9.57, 4.04, 44.49], [-8.07, 5.47, 44.49], [-8.07, 2.61, 44.49], [-8.07, 5.47, 42.39], [-9.57, 4.04, 42.39], [-6.58, 4.04, 42.39], [-6.58, 4.04, 40.28], [-9.57, 4.04, 40.28], [-8.07, 5.47, 40.28], [-8.07, 2.61, 40.28], [-8.07, 5.47, 38.17], [-9.57, 4.04, 38.17], [-6.58, 4.04, 38.17], [-6.59, 4.04, 36.06], [-9.56, 4.04, 36.05], [-8.07, 5.46, 36.05], [-8.07, 2.61, 36.05], [-8.08, 5.42, 33.93], [-9.53, 4.06, 33.88], [-6.62, 4.06, 33.89], [-6.5, 3.99, 31.57], [-9.64, 3.99, 31.53], [-8.07, 5.53, 31.51], [-8.07, 2.64, 31.68]], "relaxed_positions_A": [[-5.98, 2.5, 7.46], [-7.97, 1.45, 6.76], [-7.97, 0.02, 8.9], [-5.98, 4.18, 9.07], [-5.97, 2.84, 11.05], [-7.97, 1.52, 10.98], [-7.97, 0.0, 13.0], [-5.98, 4.16, 13.0], [-5.98, 2.85, 15.0], [-7.97, 1.55, 15.0], [-7.97, 0.0, 16.99], [-5.98, 4.16, 16.99], [-5.98, 2.85, 18.98], [-7.97, 1.55, 18.98], [-7.97, 0.0, 20.97], [-5.98, 4.16, 20.97], [-5.98, 2.85, 22.97], [-7.97, 1.55, 22.97], [-7.96, 0.04, 25.04], [-5.99, 4.15, 24.95], [-6.04, 2.88, 26.97], [-7.96, 1.5, 27.13], [-8.0, 5.58, 29.18], [-5.98, 4.09, 28.96], [-2.0, 2.5, 7.46], [-3.99, 1.45, 6.76], [-3.98, 0.02, 8.9], [-1.99, 4.18, 9.07], [-1.99, 2.84, 11.05], [-3.98, 1.52, 10.98], [-3.98, 0.0, 13.0], [-1.99, 4.16, 13.0], [-1.99, 2.85, 15.0], [-3.98, 1.55, 15.0], [-3.98, 0.0, 16.99], [-1.99, 4.16, 16.99], [-1.99, 2.85, 18.98], [-3.98, 1.55, 18.98], [-3.98, 0.0, 20.97], [-1.99, 4.16, 20.97], [-1.99, 2.85, 22.97], [-3.98, 1.55, 22.97], [-4.0, 5.71, 24.95], [-2.0, 4.17, 24.93], [-1.98, 2.86, 26.91], [-4.0, 1.6, 26.94], [-3.94, 5.42, 28.54], [-1.98, 3.97, 28.99], [-9.97, 2.5, 7.46], [-0.0, 1.45, 6.76], [-11.95, 0.02, 8.9], [-9.96, 4.18, 9.07], [-9.96, 2.84, 11.05], [-11.95, 1.52, 10.98], [0.0, 0.0, 13.0], [-9.96, 4.16, 13.0], [-9.96, 2.85, 15.0], [0.0, 1.55, 15.0], [0.0, 0.0, 16.99], [-9.96, 4.16, 16.99], [-9.96, 2.85, 18.98], [0.0, 1.55, 18.98], [0.0, 0.0, 20.97], [-9.96, 4.16, 20.97], [-9.96, 2.85, 22.97], [0.0, 1.55, 22.97], [-11.94, 5.69, 24.93], [-9.93, 4.16, 24.94], [-9.88, 2.86, 26.93], [-11.93, 1.59, 26.91], [-0.02, 5.4, 28.49], [-9.96, 4.05, 28.92], [-11.07, 2.61, 50.79], [-0.61, 1.18, 50.86], [-9.58, 1.18, 50.86], [-9.58, 1.18, 48.75], [-0.61, 1.18, 48.75], [-11.07, 2.61, 48.73], [-11.07, 5.46, 48.71], [-11.07, 2.61, 46.63], [-0.61, 1.18, 46.62], [-9.58, 1.18, 46.62], [-9.57, 1.18, 44.52], [-0.61, 1.18, 44.52], [-11.07, 2.61, 44.52], [-11.07, 5.47, 44.52], [-11.07, 2.61, 42.41], [-0.61, 1.18, 42.41], [-9.57, 1.18, 42.41], [-9.57, 1.18, 40.3], [-0.61, 1.18, 40.3], [-11.07, 2.61, 40.3], [-11.07, 5.47, 40.3], [-11.07, 2.61, 38.19], [-0.61, 1.18, 38.19], [-9.57, 1.18, 38.19], [-9.57, 1.18, 36.07], [-0.6, 1.19, 36.08], [-11.05, 2.62, 36.07], [-11.06, 5.47, 36.08], [-11.06, 2.66, 33.96], [-0.59, 1.17, 34.02], [-9.52, 1.15, 33.9], [-9.62, 1.22, 31.84], [-0.63, 1.19, 31.95], [-11.11, 2.59, 31.9], [-11.08, 5.47, 31.69], [-5.09, 2.61, 50.79], [-6.59, 1.18, 50.86], [-3.6, 1.18, 50.86], [-3.6, 1.18, 48.75], [-6.59, 1.18, 48.75], [-5.09, 2.61, 48.73], [-5.09, 5.46, 48.71], [-5.09, 2.61, 46.63], [-6.59, 1.18, 46.62], [-3.6, 1.18, 46.62], [-3.6, 1.18, 44.52], [-6.58, 1.18, 44.52], [-5.09, 2.61, 44.52], [-5.09, 5.47, 44.52], [-5.09, 2.61, 42.41], [-6.58, 1.18, 42.41], [-3.6, 1.18, 42.41], [-3.6, 1.18, 40.3], [-6.58, 1.18, 40.3], [-5.09, 2.61, 40.3], [-5.09, 5.47, 40.3], [-5.09, 2.61, 38.19], [-6.58, 1.18, 38.19], [-3.6, 1.18, 38.19], [-3.6, 1.18, 36.08], [-6.59, 1.18, 36.07], [-5.11, 2.62, 36.08], [-5.1, 5.47, 36.09], [-5.11, 2.65, 33.98], [-6.65, 1.16, 33.92], [-3.61, 1.17, 34.03], [-3.58, 1.19, 31.97], [-6.53, 1.22, 31.86], [-5.05, 2.59, 31.93], [-5.09, 5.46, 31.78], [-2.1, 5.46, 50.79], [-3.6, 4.04, 50.86], [-0.61, 4.04, 50.86], [-0.61, 4.04, 48.75], [-3.6, 4.04, 48.75], [-2.1, 5.46, 48.73], [-2.1, 2.61, 48.71], [-2.1, 5.47, 46.63], [-3.6, 4.04, 46.62], [-0.61, 4.04, 46.62], [-0.61, 4.04, 44.52], [-3.6, 4.04, 44.52], [-2.1, 5.47, 44.52], [-2.1, 2.61, 44.52], [-2.1, 5.47, 42.41], [-3.6, 4.04, 42.41], [-0.61, 4.04, 42.41], [-0.61, 4.04, 40.3], [-3.6, 4.04, 40.3], [-2.1, 5.47, 40.3], [-2.1, 2.61, 40.3], [-2.1, 5.47, 38.19], [-3.6, 4.04, 38.19], [-0.61, 4.04, 38.19], [-0.61, 4.04, 36.09], [-3.6, 4.04, 36.09], [-2.1, 5.46, 36.1], [-2.1, 2.61, 36.1], [-2.1, 5.44, 34.01], [-3.6, 4.05, 34.01], [-0.6, 4.05, 34.0], [-0.65, 4.01, 31.76], [-3.57, 4.02, 31.83], [-2.11, 5.47, 31.91], [-2.11, 2.6, 31.96], [-8.08, 5.46, 50.79], [-9.58, 4.04, 50.86], [-6.59, 4.04, 50.86], [-6.59, 4.04, 48.75], [-9.58, 4.04, 48.75], [-8.08, 5.46, 48.73], [-8.08, 2.61, 48.71], [-8.08, 5.47, 46.63], [-9.57, 4.04, 46.62], [-6.59, 4.04, 46.62], [-6.58, 4.04, 44.52], [-9.57, 4.04, 44.52], [-8.08, 5.47, 44.52], [-8.08, 2.61, 44.52], [-8.08, 5.47, 42.41], [-9.57, 4.04, 42.41], [-6.58, 4.04, 42.41], [-6.58, 4.04, 40.3], [-9.57, 4.04, 40.3], [-8.08, 5.47, 40.3], [-8.08, 2.61, 40.3], [-8.08, 5.47, 38.19], [-9.57, 4.04, 38.19], [-6.58, 4.04, 38.19], [-6.59, 4.04, 36.08], [-9.57, 4.04, 36.08], [-8.08, 5.46, 36.07], [-8.08, 2.61, 36.06], [-8.08, 5.43, 33.95], [-9.53, 4.07, 33.88], [-6.63, 4.07, 33.89], [-6.5, 4.0, 31.6], [-9.64, 4.0, 31.57], [-8.07, 5.53, 31.53], [-8.07, 2.64, 31.69]], "largest_force_eV_per_A": 0.015}, "run_times": ["structure search with the learned potential PET-MAD and D3 (212 atoms): 409 s on 16 vCPUs (Intel Xeon).", "r²SCAN+rVV10 potentials and edges of a bulk crystal in our DFT code, 2 runs (4 to 7 atoms): 5 to 17 s each on 16 vCPUs (AMD EPYC, Intel Xeon).", "HSE06 band edges of a bulk crystal in our DFT code, 2 runs (4 to 7 atoms): 4 to 8 s each on 16 vCPUs (AMD EPYC, Intel Xeon).", "r²SCAN+rVV10 relaxation of a slab in our DFT code, 7 runs (72 to 212 atoms): 64 to 1,316 s each on 16 vCPUs (AMD EPYC).", "r²SCAN+rVV10 single point of a slab in our DFT code, 7 runs (72 to 212 atoms): 31 to 316 s each on 16 vCPUs (AMD EPYC)."]}